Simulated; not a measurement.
{"reaction": "CH3C(O)OH + Si(OH)3(Si(OH)3) → SiH(OH)3 + Si(OH)3(OC(O)(CH3))", "site": "Si(OH)3(Si(OH)3) stands for an oxygen vacancy, which is an Si–Si bond. The surface is silica.", "what": "Exchange. It breaks H–O and Si–Si, and makes H–Si and Si–O.", "about": "In area-selective deposition, unwanted growth often starts at a few sites or flaws of the surface that should stay bare. This is one first reaction at such a site, of a precursor, a fragment of one, an inhibitor, a co-reactant or a by-product. The second reactant is a small molecule that stands for one site of a surface, and its other groups only cap the bonds that would go on into the solid. It's free in the gas, so it lacks the solid's stiffness, crowding and neighbouring sites, and a cap that bends round and binds can set a value or a trend. Each molecule is taken as a monomer, though some dimerise, as many of Al's do. The entropies and rates are those of two free molecules, so they don't give a chance of sticking to a surface. The reaction was listed by rule, so the same pair may react faster in another way, and its molecules may never have been made. A complex may be held by a cap, and needn't be the lowest. Formulas show which atoms were joined at the start, and no multiple bonds.", "method": {"program": "PySCF 2.15.1, in Gaussian basis sets with density fitting. Elements beyond Kr have scalar-relativistic core potentials, and lighter ones no relativity.", "search": "The learned potential OrbMol-v2 searched each molecule's shapes, conformers and spins. It sought the path from random guesses with the bonds half made, and by drawing the free molecules together, and followed each saddle down on both sides. Isomers of one complex are taken to interconvert freely.", "structures": "The lowest few forms of each molecule and the lowest path's saddles were relaxed in ωB97X-D3(BJ), in def2-TZVP with def2-SVP on C and H. So were that path's intermediates, and the reactants' complex and the deepest one where the potential binds them by over 34 kJ/mol, in one whole spin. That functional also gave the harmonic vibrations (by finite differences), the dipoles, the Mayer bond orders and the Hirshfeld charges, whose free atoms are spherical, spin-restricted Hartree–Fock ones.", "energies": "Single points on those structures in def2-TZVPD, with no counterpoise correction. ωB97M-V is the main method, and each molecule has the spin that is lowest in it. Open shells are unrestricted, and so is a singlet saddle, pair's complex or molecule with a partly filled d shell, where ωB97X-D3(BJ) finds that lower. Those states were tested for stability only in that functional, from which the others start. The d⁰ molecules of Cr, Ru and Os were tested too, unless a doubt says otherwise, but are taken as open shells only where all four functionals prefer that by 8 kJ/mol or more, since exact exchange favours it. Other singlet molecules are restricted and untested. r²SCAN has no exact exchange, and usually puts barriers too low. Spin–orbit coupling is left out, but for the levels of free O, OH and halogen atoms, which are from separate first-order PBE0 runs in our DFT code.", "CCSD(T)": "On restricted Hartree–Fock orbitals with a frozen core, in def2-TZVPP, plus MP2's change on going to def2-QZVPP. It isn't extrapolated to a complete basis. Transition metals' outer s and p shells, and the d shells of Ga to Br and In to I, are correlated in these valence bases with no counterpoise correction, which overbinds their saddles and complexes (by up to 26 kJ/mol, or 39%, in a few tests in MP2).", "thermal_terms": "Ideal gases at 1 bar, of rigid rotors with unscaled harmonic vibrations, each in one conformer. The entropy of modes under about 100 cm⁻¹ is damped by Grimme's formula. All the methods share these terms.", "rates": "Transition-state theory from the free reactants over each saddle, with Eckart's tunnelling. That is in series with their meeting, as hard spheres 5 Å across, and with the products' parting, by detailed balance with such a meeting (or for a single product, with its falling apart at kT/h). They're forward rates, in the limit of high pressure, with any complex in a steady state. An error of 10 kJ/mol changes one eightfold at 300 °C. The shared entropies' error can be tenfold too, and isn't in the spread."}, "known_errors": ["Against measurements on small molecules, ωB97M-V missed three of our five marks. Its reaction enthalpies are off by 7 kJ/mol on average (8%) in 27 cases with no transition metal, which passed, and by 20 (24%) in 14 with one, which missed. Its 16 rates of abstraction are off threefold on average, which passed. Its 12 other rates are off twentyfold, and their changes between like cases by 106%, which missed. The worst are its only two of transition metals: Ti(NMe2)4 with NH3 is ten million times too slow, for no known reason, and Fe(CO)4 with H2, which changes spin, 20,000 times too fast. Its 20 activation energies are off by 7 kJ/mol (42%), which missed. In that order CCSD(T), which lacks that Ti case, is off by 6%, 16%, elevenfold, eightfold and 21%. Four more cases have no calculated rate. Nearly all the rates are of silanes and germanes, and none is of Mo, W, Ru, Rh or Ir, nor of an exchange between centres, a silylation, an addition to an oxo or a transfer of O.", "In 47 random cases with a rate, most of them small, a separate search from other random starts gave one over ten times higher in 1 (2%), by 300,000 times, and over ten times lower in 2.", "DFT refines only the potential's lowest saddle for a stage, unless that fails. ", "No site's model was checked against a measurement on a surface. So a small difference between two sites may be chance."], "molecules": {"CH3C(O)OH": {"spin": "singlet", "reacting_bonds": ["H–O 0.97 Å, order 0.95"], "dipole_D": 1.77, "symmetry_number": 1}, "Si(OH)3(Si(OH)3)": {"spin": "singlet", "reacting_bonds": ["Si–Si 2.32 Å, order 0.88"], "charges_e": ["Si +0.42"], "dipole_D": 0.12, "symmetry_number": 2}, "SiH(OH)3": {"spin": "singlet", "reacting_bonds": ["H–Si 1.48 Å, order 0.96"], "dipole_D": 1.63, "symmetry_number": 1}, "Si(OH)3(OC(O)(CH3))": {"spin": "singlet", "reacting_bonds": ["Si–O 1.70 Å, order 0.95; summed over that group's 2 donor atoms, 1.05"], "charges_e": ["Si +0.58"], "dipole_D": 2.76, "symmetry_number": 1}}, "reaction_enthalpy_at_298_K_kJ_mol": {"ωB97M-V": -138.2, "PW6B95-D3(BJ)": -130.3, "PBE0-D3(BJ)": -118.5, "r²SCAN-D4": -133.2, "CCSD(T)": -138.0, "range": "19.7 kJ/mol, 15% of their mean size", "signs": "agree"}, "of_which_zero_point_kJ_mol": -5.0, "reaction_entropy_at_298_K_J_mol_K": 6.7, "ωB97M-V_reaction_free_energy_at_1_bar_kJ_mol": {"100 °C": -141.0, "200 °C": -142.0, "300 °C": -143.0, "400 °C": -144.1}, "paths": [{"whole_spin": "singlet", "tries": 248, "path": "The lowest found. A lower one may exist.", "stages": [{"imaginary_mode_cm-1": "385i", "enthalpy_over_the_free_reactants_at_298_K_kJ_mol": {"ωB97M-V": 104.8, "PW6B95-D3(BJ)": 105.1, "PBE0-D3(BJ)": 98.8, "r²SCAN-D4": 87.5, "range": "17.6 kJ/mol, 18% of their mean size", "signs": "agree"}, "of_which_zero_point_kJ_mol": 2.8, "entropy_at_298_K_J_mol_K": -204.1, "parting": ["H–O 1.10 Å, order 0.61", "Si–Si 2.70 Å, order 0.63"], "forming": ["H–Si 1.98 Å, order 0.33", "Si–O 1.80 Å, order 0.73"], "other_bonds_between_the_two": ["H–Si 2.35 Å, order 0.14"], "charge_on_the_first_reactants_atoms_e": 0.22, "structure_Å": "C 0.00 0.00 0.00; H 0.38 -1.01 0.19; H 0.49 0.40 -0.90; H -1.08 -0.01 -0.17; C 0.34 0.91 1.13; O -0.31 2.00 1.25; O 1.27 0.60 1.93; H 1.49 1.54 2.45; O 3.81 2.16 2.94; H 4.10 1.81 3.80; Si 2.48 3.16 3.03; O 2.87 4.40 1.99; H 3.77 4.73 2.03; O 2.44 3.70 4.60; H 1.60 3.51 5.02; Si -0.19 3.18 2.61; O 0.19 4.67 2.04; H 1.11 4.88 1.85; O -0.14 2.46 4.12; H -1.03 2.46 4.50; O -1.85 3.40 2.65; H -2.16 4.11 2.08"}], "lowest_complexes_found": [{"what": "the products' complex", "enthalpy_over_the_free_reactants_at_298_K_kJ_mol": {"ωB97M-V": -182.7, "PW6B95-D3(BJ)": -171.9, "PBE0-D3(BJ)": -167.2, "r²SCAN-D4": -181.2, "range": "15.5 kJ/mol, 9% of their mean size", "signs": "agree"}, "entropy_at_298_K_J_mol_K": -177.4, "parting": ["H–O 5.73 Å, order 0.00", "Si–Si 4.48 Å, order 0.00"], "forming": ["H–Si 1.48 Å, order 0.96", "Si–O 1.68 Å, order 1.00; summed over that group's 2 donor atoms, 1.05"], "charge_on_the_first_reactants_atoms_e": -0.23}, {"what": "the reactants' complex", "enthalpy_over_the_free_reactants_at_298_K_kJ_mol": {"ωB97M-V": -55.4, "PW6B95-D3(BJ)": -52.4, "PBE0-D3(BJ)": -54.9, "r²SCAN-D4": -58.1, "range": "5.7 kJ/mol, 10% of their mean size", "signs": "agree"}, "entropy_at_298_K_J_mol_K": -173.0, "parting": ["H–O 0.99 Å, order 0.91", "Si–Si 2.33 Å, order 0.88"], "forming": ["H–Si 2.88 Å, order 0.00", "Si–O 3.05 Å, order 0.03"], "charge_on_the_first_reactants_atoms_e": 0.04}]}], "rates": {"°C": [100, 200, 300, 400], "log10_rate_constant_cm3_per_molecule_and_s": {"ωB97M-V": [-31.8, -28.5, -26.4, -24.9], "PW6B95-D3(BJ)": [-31.8, -28.6, -26.4, -24.9], "PBE0-D3(BJ)": [-30.9, -27.9, -25.9, -24.4], "r²SCAN-D4": [-29.3, -26.6, -24.8, -23.6], "range": [2.5, 2.0, 1.6, 1.3]}, "ωB97M-V_log10_chance_per_collision": [-22.3, -19.1, -17.0, -15.6], "ωB97M-V_limited_at_300_°C_by": "a saddle", "ωB97M-V_tunnelling_factor_at_the_highest_saddle": [1.1, 1.1, 1.0, 1.0]}, "run_times": ["search over shapes, conformers and spins, with the learned potential OrbMol-v2, 4 runs (8 to 14 atoms): 22 to 94 s each on 4 vCPUs (AMD EPYC, Intel Xeon).", "ωB97X-D3(BJ) relaxations and vibrations, and single points in four functionals, in PySCF, 2 runs (8 atoms): 142 to 155 s each on 4 vCPUs (AMD EPYC, Intel Xeon).", "ωB97X-D3(BJ) relaxations and vibrations, and single points in four functionals, in PySCF, 2 runs (14 atoms): 511 to 1,082 s each on 8 vCPUs (AMD EPYC, Intel Xeon).", "search for a reaction's path, with the learned potential OrbMol-v2, 2 runs (22 atoms): 975 to 1,036 s each on 16 vCPUs (AMD EPYC).", "ωB97X-D3(BJ) saddle search and vibrations, and single points in four functionals, in PySCF (22 atoms): 2,192 s on 16 vCPUs (Intel Xeon).", "ωB97X-D3(BJ) relaxation of a complex, its vibrations, and single points in four functionals, in PySCF, 2 runs (22 atoms): 2,923 to 3,057 s each on 16 vCPUs (AMD EPYC, Intel Xeon).", "CCSD(T) in a triple-zeta basis, and MP2 in that and a quadruple-zeta one, in PySCF, 2 runs (8 atoms): 94 to 144 s each on 8 vCPUs (AMD EPYC).", "CCSD(T) in a triple-zeta basis, and MP2 in that and a quadruple-zeta one, in PySCF, 2 runs (14 atoms): 1,542 to 1,543 s each on 16 vCPUs (AMD EPYC, Intel Xeon)."]}